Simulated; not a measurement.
{"series": "Competing phases: a (hkl) superlattice of perovskite SrTiO₃ and BaTiO₃, with 3 and 1 planes of cations in turn, stress-free", "what_changes": "the layers' plane", "about": "These values are gathered from the members' own records, and the series may have further members that aren't given here. A pair of members is compared in the methods that have both. The methods disagree on it if two put it in opposite orders, each by more than any stated margin, and it's otherwise too close to tell if one is within that margin. Signs are counted likewise. A percentage is null where the mean size is within the margin. Agreement between methods doesn't show that they're right.", "quantities": [{"quantity": "its energy over the compounds into which it could split, in meV per formula unit", "methods_and_checks": ["DFT in VASP at 0 K, in small ordered cells, from structures that the learned potential PET-MAD proposed. Each functional has its own relaxations, but for HSE06, which is on the r²SCAN+rVV10 structures. For such cells it has no check against measurements."], "members": [{"member": "(001)", "r²SCAN+rVV10": 12.1, "PBEsol": 11.2, "LDA": 13.3, "HSE06": 14.6}, {"member": "(110)", "r²SCAN+rVV10": 19.0, "PBEsol": 16.9, "LDA": 20.0, "HSE06": 17.7}, {"member": "(111)", "r²SCAN+rVV10": 26.7, "PBEsol": 22.9, "LDA": 26.3, "HSE06": 26.7}], "agreement": {"margin": 1.5, "all methods": {"on_each_member's_sign": {"agree": 3, "disagree": 0}, "on_each_pair's_order": {"agree": 3, "disagree": 0}}, "PBEsol against r²SCAN+rVV10": {"on_each_member's_sign": {"agree": 3, "disagree": 0}, "on_each_pair's_order": {"agree": 3, "disagree": 0}, "mean_difference": -2.27, "mean_absolute_difference_as_percent_of_the_mean_size": 11.8, "mean_absolute_difference_in_changes_between_members_as_percent_of_their_mean_size": 19.9}, "LDA against r²SCAN+rVV10": {"on_each_member's_sign": {"agree": 3, "disagree": 0}, "on_each_pair's_order": {"agree": 3, "disagree": 0}, "mean_difference": 0.6, "mean_absolute_difference_as_percent_of_the_mean_size": 4.5, "mean_absolute_difference_in_changes_between_members_as_percent_of_their_mean_size": 11.0}, "HSE06 against r²SCAN+rVV10": {"on_each_member's_sign": {"agree": 3, "disagree": 0}, "on_each_pair's_order": {"agree": 3, "disagree": 0}, "mean_difference": 0.4, "mean_absolute_difference_as_percent_of_the_mean_size": 6.6, "mean_absolute_difference_in_changes_between_members_as_percent_of_their_mean_size": 26.0}}}]}